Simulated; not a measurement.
{"property": "how strain changes a point defect's energies", "host": "silicon", "formula": "Si", "defect": "B on a site of Si paired with an interstitial Cr", "symbol": "B_Si–Cr_i", "method": "Plane-wave PAW DFT, in a supercell of 256 sites with one k-point away from Γ, Gaussian smearing of 0.01 eV and no symmetry, at 0 K and without vibrations, dispersion or spin–orbit coupling. Each charge starts from its own lowest site, structure and spin, which a search of many sites, rebonded shapes and random moves had found in r²SCAN and HSE06, without strain and with an older build. HSE06 relaxed the atoms to 0.005 eV/Å without strain, and to 0.01 at each strain of the series. DD-r²SCAN and r²SCAN each moved the atoms again, without strain. Each method has its own lattice and elastic constants, and its cutoff's middle is 390 eV in HSE06, 570 eV in DD-r²SCAN and 570 eV in r²SCAN. DD-r²SCAN is a dielectric-dependent global hybrid on r²SCAN, whose 8.5% of exact exchange is the inverse of r²SCAN's optical permittivity. G₀W₀ gives only the slope of the host's gap, on r²SCAN's orbitals and lattice and among 6×6×6 k-points, and warned that its gap or screening isn't converged. Each relaxed cell was searched for lower electronic states, with an open shell's net spin held. A strained one starts from the unstrained structure and magnetic order, so another form may come lower under strain. Dipoles come from the stress less the perfect supercell's, averaged over the defect's own symmetry. Charged formation energies have Kumagai and Oba's correction, with r²SCAN's static permittivity and its slope in the strain. Their dipoles take the band edge's own slope, in place of the program's estimated offset.", "known_error": "Against measurements, and as a share of their mean size, HSE06 missed the volumes of 12 dopants in Si, Ge, GaAs and diamond by 20% on average, the pressure shifts of 16 levels in Si, Ge, GaAs and InP by 19%, and the traceless dipoles of 6 defects in Si and diamond by 26%, with every clear sign right. Most of those levels' shifts are largely the band's own. No other host was checked, and so no oxide or nitride.", "definitions": "Strain and stress are positive in tension. The conventional cell's a lies along x and its b in the plane of x and y, and tensors are listed as xx, yy, zz, yz, xz and xy. The elastic dipole is minus the formation energy's slope in the strain, with the atoms' chemical potentials fixed. The relaxation volume is that energy's slope in the pressure, where 1 Å³ is 6.24 meV/GPa. It's the crystal's change of volume at a fixed number of sites. An atom's listed neighbours are only its nearest, and may leave out bonds that are over about a tenth longer. A charged defect's values depend on where its electrons go, and have the Fermi level tied to the valence band's top unless they name the conduction band. Where a strain splits either edge, dipoles and slopes take its mean, while the series takes the highest valence state and the lowest conduction one. Under biaxial strain the crystal is a film on the named plane with a free face, and under uniaxial stress a bar along the named direction with free sides, both by linear elasticity. Slopes are for the printed orientation under each equivalent plane or direction. The series takes at each sign the one that lowers the energy most, as if the defect could turn. Each charge is oriented and turned by itself, so the difference of two charges' printed slopes needn't be a level's.", "notes": [], "host_crystal": {"space_group": "Fd-3m", "a_b_c_Å": {"HSE06": [5.439, 5.439, 5.439], "DD-r²SCAN": [5.438, 5.438, 5.438], "r²SCAN": [5.444, 5.444, 5.444]}, "volume_per_atom_Å3": {"HSE06": 20.11, "DD-r²SCAN": 20.1, "r²SCAN": 20.17}, "bulk_modulus_GPa": {"HSE06": 98, "DD-r²SCAN": 99, "r²SCAN": 97}, "elastic_constants_in_HSE06_GPa": {"C11": 169, "C12": 63, "C44": 81}, "band_gap_eV": {"HSE06": 1.14, "DD-r²SCAN": 1.13, "r²SCAN": 0.77}, "gap_under_pressure_meV_per_GPa": {"HSE06": -17.8, "DD-r²SCAN": -17.0, "r²SCAN": -17.7, "G₀W₀": -15.4}, "dipole_to_add_per_unit_charge_for_the_conduction_band_in_HSE06_eV": [-1.7, -1.7, -1.7, 0.0, 0.0, 0.0]}, "states": [{"charge": 1, "net_spin_μB": 4, "structure_in_HSE06": {"point_group_within_0.04_Å": "m", "in_words": "One B has 4 Si at 2.08 to 2.19 Å and 1 Cr at 2.23 Å, and lies on a site of Si, which in the perfect crystal has 4 neighbours at a mean 2.35 Å. One Cr lies between the sites, with 1 B at 2.23 Å and 7 Si at 2.47 to 2.73 Å. The largest moments, in μB, are 3.22 on Cr.", "nearest_atoms_Å": ["B 0.64 -0.65 -0.64", "Cr -0.64 0.65 0.64", "Si 1.83 -1.87 -1.83", "Si 1.96 0.55 0.59", "Si -0.59 0.55 -1.96", "Si -0.60 -1.96 0.60", "Si -2.12 2.04 -0.75", "Si 0.75 2.05 2.12", "Si -2.10 -0.76 2.10", "Si -0.72 3.37 0.72"]}, "Bader_charges_and_volumes_in_HSE06": "B -1.26 e and 15.6 Å³; Cr +0.85 e and 11.4 Å³", "elastic_dipole_eV": {"HSE06": [-4.1, -6.9, -4.1, -1.1, 1.3, 1.1], "DD-r²SCAN": [-4.3, -7.2, -4.3, -1.1, 1.3, 1.1], "r²SCAN": [-4.7, -7.5, -4.7, -1.1, 1.3, 1.1]}, "relaxation_volume_Å3": {"HSE06": -8.2, "DD-r²SCAN": -8.6, "r²SCAN": -9.4}, "relaxation_volume_with_the_Fermi_level_at_the_conduction_band_Å3": {"HSE06": -11.1, "DD-r²SCAN": -11.3, "r²SCAN": -12.2}, "slopes_of_the_formation_energy": {"meV_per_%_of_biaxial_strain": {"(0 0 1), (1 0 0)": {"HSE06": 79, "DD-r²SCAN": 84, "r²SCAN": 88}, "(0 1 0)": {"HSE06": 31, "DD-r²SCAN": 34, "r²SCAN": 39}}, "meV_per_%_of_strain_under_uniaxial_stress": {"[1 1 0], [0 1 -1]": {"HSE06": 25, "DD-r²SCAN": 27, "r²SCAN": 30}, "[1 -1 0], [0 1 1]": {"HSE06": 49, "DD-r²SCAN": 51, "r²SCAN": 53}, "[1 0 -1]": {"HSE06": 28, "DD-r²SCAN": 30, "r²SCAN": 32}, "[1 0 1]": {"HSE06": 1, "DD-r²SCAN": 2, "r²SCAN": 4}}}}, {"charge": 0, "net_spin_μB": 5, "structure_in_HSE06": {"point_group_within_0.04_Å": "3m", "in_words": "One B has 4 Si at 2.06 to 2.16 Å and 1 Cr at 2.25 Å, and lies on a site of Si, which in the perfect crystal has 4 neighbours at a mean 2.35 Å. One Cr lies between the sites, with 1 B at 2.25 Å and 6 Si at 2.47 to 2.59 Å. The largest moments, in μB, are 3.60 on Cr, 0.13 on Si, 0.13 on Si and 0.13 on Si.", "nearest_atoms_Å": ["B 0.65 -0.65 -0.65", "Cr -0.65 0.65 0.65", "Si 1.84 -1.84 -1.84", "Si 1.94 0.58 0.58", "Si -0.58 0.58 -1.94", "Si -0.58 -1.94 0.58", "Si -2.09 2.09 -0.74", "Si -2.09 -0.74 2.09", "Si 0.74 2.09 2.09"]}, "Bader_charges_and_volumes_in_HSE06": "B -1.27 e and 15.5 Å³; Cr +0.71 e and 11.7 Å³", "elastic_dipole_eV": {"HSE06": [-5.2, -5.2, -5.2, -0.9, 0.9, 0.9], "DD-r²SCAN": [-5.5, -5.5, -5.5, -0.9, 0.9, 0.9], "r²SCAN": [-5.8, -5.8, -5.8, -0.9, 0.9, 0.9]}, "relaxation_volume_Å3": {"HSE06": -8.5, "DD-r²SCAN": -8.8, "r²SCAN": -9.6}, "slopes_of_the_formation_energy": {"meV_per_%_of_biaxial_strain": {"(0 0 1), (0 1 0), (1 0 0)": {"HSE06": 65, "DD-r²SCAN": 69, "r²SCAN": 74}}, "meV_per_%_of_strain_under_uniaxial_stress": {"[1 1 0], [1 0 1], [0 1 -1]": {"HSE06": 21, "DD-r²SCAN": 23, "r²SCAN": 25}, "[1 -1 0], [1 0 -1], [0 1 1]": {"HSE06": 40, "DD-r²SCAN": 42, "r²SCAN": 44}}}}], "levels": [{"transition": "(+1/0)", "notes": ["In r²SCAN it lies outside the gap."], "above_the_valence_band_eV": {"HSE06": 0.09, "DD-r²SCAN": 0.07, "r²SCAN": -0.05}, "growth_of_its_distance_from_the_valence_band_meV_per_GPa": {"HSE06": -2, "DD-r²SCAN": -2, "r²SCAN": -2}, "growth_of_its_distance_from_the_conduction_band_meV_per_GPa": {"HSE06": -16, "DD-r²SCAN": -15, "r²SCAN": -16}}], "agreement_of_the_methods": "Each of the defect's volumes and slopes has 3 methods. Of the 12 that aren't close to zero, they agree on every sign, and their range is a median 12% of the largest size.", "series_in_HSE06": {"hydrostatic_pressure": {"volume_change_%": [-1.5, 0.0, 1.5], "pressure_GPa": [1.52, 0.0, -1.42], "band_gap_eV": [1.109, 1.136, 1.162], "charge_+1": {"change_in_formation_energy_meV": [-77, 0, 73], "the_same_at_the_conduction_band_meV": [-104, 0, 99], "mean_distance_from_B_to_its_4_nearest_Si_Å": [2.134, 2.148, 2.163], "mean_distance_from_Cr_to_its_1_nearest_B_Å": [2.221, 2.228, 2.231]}, "charge_0": {"change_in_formation_energy_meV": [-80, 0, 76], "mean_distance_from_B_to_its_4_nearest_Si_Å": [2.122, 2.136, 2.149], "mean_distance_from_Cr_to_its_1_nearest_B_Å": [2.242, 2.247, 2.253]}, "(+1/0)_above_the_valence_band_eV": [0.088, 0.091, 0.093]}, "biaxial_strain_on_(0 0 1)_unless_another_is_named": {"strain_%": [-2.0, -1.0, 0.0, 1.0, 2.0], "stress_GPa": [-3.92, -1.9, 0.0, 1.8, 3.49], "volume_change_per_unit_strain": 1.26, "band_gap_eV": [0.89, 1.015, 1.136, 0.965, 0.799], "rise_of_the_valence_top_beyond_its_mean_slope_meV": [97, 46, 0, 86, 169], "what_spin–orbit_coupling_would_add_to_that_rise_meV": [0, 0, 0, -14, -16], "charge_+1": {"plane": ["(0 0 1)", "(0 0 1)", null, "(0 1 0)", "(0 1 0)"], "change_in_formation_energy_meV": [-113, -55, 0, 116, 229], "the_same_at_the_conduction_band_meV": [-359, -176, 0, -55, -108], "mean_distance_from_B_to_its_4_nearest_Si_Å": [2.123, 2.135, 2.148, 2.161, 2.175], "mean_distance_from_Cr_to_its_1_nearest_B_Å": [2.218, 2.224, 2.228, 2.229, 2.227]}, "charge_0": {"change_in_formation_energy_meV": [-139, -67, 0, 64, 123], "mean_distance_from_B_to_its_4_nearest_Si_Å": [2.113, 2.124, 2.136, 2.147, 2.159], "mean_distance_from_Cr_to_its_1_nearest_B_Å": [2.236, 2.241, 2.247, 2.252, 2.252]}, "(+1/0)_above_the_valence_band_eV": [0.064, 0.078, 0.091, 0.038, -0.015], "notes": ["At +2%, (+1/0) lies in the valence band, so the charge +1 isn't stable in the gap there, though the supercell holds it."]}, "uniaxial_stress_along_[1 1 0]_unless_another_is_named": {"strain_%": [-1.0, 0.0, 1.0], "stress_GPa": [-1.76, 0.0, 1.7], "volume_change_per_unit_strain": 0.59, "band_gap_eV": [1.027, 1.136, 1.048], "rise_of_the_valence_top_beyond_its_mean_slope_meV": [74, 0, 40], "what_spin–orbit_coupling_would_add_to_that_rise_meV": [-13, 0, -5], "charge_+1": {"direction": ["[1 -1 0]", null, "[1 0 1]"], "change_in_formation_energy_meV": [16, 0, 40], "the_same_at_the_conduction_band_meV": [-94, 0, -48], "mean_distance_from_B_to_its_4_nearest_Si_Å": [2.142, 2.148, 2.155], "mean_distance_from_Cr_to_its_1_nearest_B_Å": [2.226, 2.228, 2.223]}, "charge_0": {"direction": ["[1 -1 0]", null, "[1 1 0]"], "change_in_formation_energy_meV": [-41, 0, 20], "mean_distance_from_B_to_its_4_nearest_Si_Å": [2.13, 2.136, 2.141], "mean_distance_from_Cr_to_its_1_nearest_B_Å": [2.242, 2.247, 2.246]}, "(+1/0)_above_the_valence_band_eV": [0.034, 0.091, 0.071]}}, "run_times": ["HSE06 relaxation and search for lower states of the perfect supercell, in the DFT code (256 atoms): 30 s on one H200.", "HSE06 relaxation and search for lower states, in the DFT code, 2 runs (257 atoms): 47 to 83 s each on one H100.", "HSE06 relaxations and searches for lower states under strain of the perfect supercell, in the DFT code, 3 runs (256 atoms): 59 to 105 s each on one H100.", "HSE06 relaxations and searches for lower states under strain of the perfect supercell, in the DFT code, 3 runs (256 atoms): 61 to 65 s each on one H200.", "HSE06 relaxations and searches for lower states under strain, in the DFT code, 2 runs (257 atoms): 275 to 481 s each on one H100.", "DD-r²SCAN relaxation and search for lower states of the perfect supercell, in the DFT code (256 atoms): 62 s on one H200.", "DD-r²SCAN relaxation and search for lower states, in the DFT code, 2 runs (257 atoms): 69 to 122 s each on one H100.", "r²SCAN relaxation and search for lower states of the perfect supercell, in the DFT code (256 atoms): 229 s on 16 vCPUs (AMD EPYC).", "r²SCAN relaxation and search for lower states, in the DFT code, 2 runs (257 atoms): 520 to 543 s each on 16 vCPUs (AMD EPYC, AMD EPYC 9755)."]}